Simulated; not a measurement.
{"formula": "HoB12H12", "space_group": "C2/c", "property": "band gap", "method": {"name": "HSE06, without phonons or spin–orbit coupling", "program": "our DFT code", "known_error": "We have no test on such magnets, and in our tests on 44 magnetic insulators of 3d metals HSE06 missed the measured gap by 0.7 eV on average."}, "notes": ["HSE06's band edges were sought on its k-mesh, at points where the ground state's bands lie at or near their edges, and where its own levels pointed to a narrower gap. So a place that symmetry doesn't fix is usually taken from those bands, and is only rough.", "Real 4f levels can lie within the gap, and absorb light below it.", "Coordinates of k are in the reciprocal axes of the conventional cell.", "The remaining notes are on the crystal's structure and ground state.", "Ho is calculated as trivalent, with its 4f electrons held in the core, so their moment and levels are left out. Its PAW file is pslibrary's, regenerated with an added f projector that was set by agreement with VASP.", "r²SCAN can choose the wrong magnetic order, or give one to a crystal that really has none."], "caution": "The crystal's structure or ground state is in some doubt; see the notes after the results.", "values": {"band_gap_eV": 1.44, "gap_type": "indirect", "valence_top_at": "near k = (0.57, 0, −0.01)", "conduction_bottom_at": "zone-boundary point k = (0, 0, 0.5)", "least_direct_gap_eV": 1.6, "least_direct_gap_at": "near k = (0.44, 0, −0.44)", "sizes_of_the_largest_moments_within_atomic_spheres_μB": {"Ho": 0.2}}, "structure": {"cell": {"a": 6.629, "b": 12.288, "c": 12.498, "beta": 91.55}, "sites": [["Ho", "4e", 0, 0.1937, 0.25], ["B", "8f", 0.0423, 0.1382, 0.8858], ["B", "8f", 0.0877, 0.0223, 0.8046], ["B", "8f", 0.0893, 0.2549, 0.8046], ["B", "8f", 0.1598, 0.2099, 0.6761], ["B", "8f", 0.1632, 0.0659, 0.6747], ["B", "8f", 0.2397, 0.1382, 0.7929], ["H", "8f", 0.0752, 0.1388, -0.0203], ["H", "8f", 0.0891, 0.3594, 0.1722], ["H", "8f", 0.1629, 0.3363, 0.8427], ["H", "8f", 0.1547, 0.0588, 0.3475], ["H", "8f", 0.2207, 0.4836, 0.3771], ["H", "8f", 0.2213, 0.2412, 0.3796]], "relaxed_in": "r²SCAN", "starting_structure": "a guess, made by putting other elements into another crystal's structure, and relaxing or resizing it with learned potentials"}, "ground_state": {"method": "r²SCAN", "program": "our DFT code", "energy_above_hull_meV_per_atom": 0, "band_gap_eV": 1.0, "magnetic_order_without_4f_moments": "antiferromagnetic"}, "notes_on_the_results": {"notes": ["The remaining notes are on the crystal's structure and ground state.", "The crystal's relaxation moved far from the starting structure."]}, "run_times": {"this_property": ["Our DFT code, HSE06 single point with band energies (50 atoms, 24 k-points, bands at 7 k-points, spin-polarised): 9.7 min on 32 vCPUs (Intel Xeon)."]}}